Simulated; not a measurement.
{"property": "wetting of a surface by a metal: the energies of its first pseudomorphic layers", "metal": "Re", "substrate": "Zr(0001)", "series": ["Whole layers on Zr(0001), by the metal", "Whole layers of Re, by the substrate"], "slab": "The slab was cut from the bulk crystal, and its lowest 2 atoms are held. Its cell has 8 atoms.", "method": "Plane-wave PAW DFT, with a dipole correction, a 15×15 k-mesh and 0.15 eV of Gaussian smearing, from which the energies are extrapolated to none. r²SCAN+rVV10 (cutoff 450 eV) chose the structures. PBEsol (420 eV), rev-vdW-DF2 (420 eV) and RPBE (420 eV) relaxed those again wherever they give a value, with no wider search. Each of these has its own lattice constant, with r²SCAN+rVV10's c/a. In the DFT code each final energy had a search for lower electronic states with collinear spins, which doesn't try every magnetic order. There is no spin–orbit, zero-point or thermal term, and no vibrations were calculated. The free atom is in each method's lowest state, which needn't be the real atom's.", "search": "Each layer has one atom in the face's smallest cell. It was relaxed from each deep hollow of the best stack so far. Each method then relaxed the best again from a shifted start with no symmetry, while the other places may be saddles. The buried layer began as the first, with its atom and the substrate's top one swapped. The face's smallest cell allows nothing with a longer period, such as a slightly denser or looser layer, a dislocation, a ripple, or an alloy or antiferromagnetic order within a layer, any of which could lie lower. The clean face is unreconstructed too, which favours wetting where the real one reconstructs.", "definitions": "A layer's energy is the best stack's with it less the best without it, for each atom, over the unstrained bulk metal. If the first is negative, a whole layer is lower than large islands on this bare surface, so the metal wets it in equilibrium. If it's positive, this pseudomorphic layer alone doesn't wet.", "known_errors": "This method missed our own mark against measurements. In r²SCAN+rVV10 the first layer's sign gave the observed growth in 29 of 35 pairs, and wrongly said 'wets' in 1 and 'does not wet' in 5, while guessing that metals alone are wetted gets 29. Most of the latter misses are cobalt's. Real growth needn't be in equilibrium, and no nitride or carbide was among those pairs. On twelve of their own faces, metals' layers, which should be zero, were within 0.04 eV of it (about 1% of their cohesive energies). The smallest cell can hold a layer that isn't stable. Growing a stack layer by layer can miss a lower one. ", "doubts": ["Some of these results are doubtful; see the notes after them."], "layers'_energies_over_the_bulk_metal_eV": {"layer 1": {"r²SCAN+rVV10": 1.5, "PBEsol": 1.43, "rev-vdW-DF2": 1.32, "RPBE": 1.24}, "layer 2": {"r²SCAN+rVV10": 0.76, "PBEsol": 0.74, "rev-vdW-DF2": 0.72, "RPBE": 0.71}, "layer 3": {"r²SCAN+rVV10": 1.0, "PBEsol": 0.88, "rev-vdW-DF2": 0.83, "RPBE": 0.9}}, "agreement_on_the_sign": {"layer 1": "all 4 methods agree", "layer 2": "all 4 methods agree", "layer 3": "all 4 methods agree"}, "first_layer's_change_of_the_surface_energy_J_per_m2": {"r²SCAN+rVV10": 2.65, "PBEsol": 2.61, "rev-vdW-DF2": 2.37, "RPBE": 2.16}, "first_layer's_binding_against_free_atoms_eV": {"r²SCAN+rVV10": 6.46, "PBEsol": 7.35, "rev-vdW-DF2": 6.76, "RPBE": 5.8}, "first_layer_buried_under_the_substrate's_top_layer_over_lying_on_it_eV": {"r²SCAN+rVV10": -1.15, "PBEsol": -1.0, "rev-vdW-DF2": -0.95, "RPBE": -0.89}, "free_atom's_unpaired_electrons": {"r²SCAN+rVV10": 5.0, "PBEsol": 5.0, "rev-vdW-DF2": 5.0, "RPBE": 5.0}, "bulk_metal_cohesive_energy_eV": {"r²SCAN+rVV10": 7.96, "PBEsol": 8.79, "rev-vdW-DF2": 8.08, "RPBE": 7.04}, "in_r²SCAN+rVV10": {"surface_cell_ang": [[3.234, 0.0], [1.617, 2.8]], "bulk_metal": "hcp, with a = 2.752 Å and c = 4.453 Å", "principal_strains_of_the_layers_percent": {"against its own hcp (0001)": [17.5, 17.5]}, "clean_slab": {"work_function_eV": 4.08}, "with 1 layer": {"neighbours_beneath_from_the_first_layer_up": ["3 Zr at 2.61 Å"], "top_layer's_other_places_over_this_one_eV": {"3 Zr at 2.61 Å, and straight above Zr at a depth of 4.67 Å": 0.03}, "Hirshfeld_moments_from_the_first_layer_up_muB": [0.0], "top_layer's_d_band_centre_within_-10_to_8_eV_of_the_Fermi_level_eV": 0.05, "work_function_eV": 4.41, "atoms_ang": ["Zr 0.000 0.000 2.000", "Zr 3.234 1.867 4.569", "Zr -0.010 0.000 7.175", "Zr 3.217 1.866 9.738", "Zr -0.023 0.000 12.301", "Zr 3.207 1.867 14.890", "Zr -0.028 0.000 17.391", "Zr 3.209 1.869 20.225", "Re 6.443 3.737 22.050"]}, "with 2 layers": {"neighbours_beneath_from_the_first_layer_up": ["3 Zr at 2.97 Å", "3 Re at 2.42 Å, and straight above Zr at a depth of 3.86 Å"], "top_layer's_other_places_over_this_one_eV": {"3 Re at 2.46 Å, and straight above Zr at a depth of 6.51 Å": 0.04}, "Hirshfeld_moments_from_the_first_layer_up_muB": [0.0, 0.0], "top_layer's_d_band_centre_within_-10_to_8_eV_of_the_Fermi_level_eV": -1.31, "work_function_eV": 4.63, "atoms_ang": ["Zr 0.000 0.000 2.000", "Zr 3.234 1.867 4.569", "Zr -0.001 0.000 7.169", "Zr 3.232 1.867 9.741", "Zr -0.001 0.000 12.302", "Zr 3.232 1.867 14.862", "Zr -0.001 0.001 17.457", "Zr 3.232 1.868 20.008", "Re 6.467 3.735 22.321", "Re 8.084 4.668 23.867"]}, "with 3 layers": {"neighbours_beneath_from_the_first_layer_up": ["3 Zr at 2.79 Å", "3 Re at 2.68 Å, and straight above Zr at a depth of 3.99 Å", "3 Re at 2.45 Å, and straight above Re at a depth of 3.51 Å"], "top_layer's_other_places_over_this_one_eV": {"3 Re at 2.46 Å, and straight above Zr at a depth of 8.23 Å": 0.03}, "Hirshfeld_moments_from_the_first_layer_up_muB": [0.0, 0.0, -0.01], "top_layer's_d_band_centre_within_-10_to_8_eV_of_the_Fermi_level_eV": -1.21, "work_function_eV": 4.47, "atoms_ang": ["Zr 0.000 0.000 2.000", "Zr 3.234 1.867 4.569", "Zr 0.002 0.004 7.168", "Zr 3.237 1.874 9.740", "Zr 0.003 0.007 12.301", "Zr 3.237 1.874 14.867", "Zr 0.004 0.009 17.439", "Zr 3.236 1.875 20.032", "Re 6.470 3.742 22.104", "Re 8.087 4.675 24.026", "Re 11.320 6.542 25.614"]}, "with the buried layer": {"top_atoms_ang": ["Zr 3.233 1.867 14.850", "Zr -0.001 0.000 17.488", "Re 3.234 1.866 19.532", "Zr 6.468 3.733 21.488"]}}, "notes_on_the_results": {"doubts": ["The clean slab is magnetic in r²SCAN+rVV10 and RPBE, which may be an artefact, and the energies there include whatever of that magnetism the metal quenches."]}, "run_times": ["r²SCAN+rVV10 relaxation of a bulk metal in the DFT code, 2 runs (2 atoms): 15 s each on 8 vCPUs (AMD EPYC).", "r²SCAN+rVV10 relaxation of a clean slab (8 atoms): 281 s on 16 vCPUs (AMD EPYC).", "r²SCAN+rVV10 relaxation of whole layers, with the search for lower states, in the DFT code, 8 runs (9 to 11 atoms): 782 to 1,211 s each on 8 vCPUs (AMD EPYC).", "r²SCAN+rVV10 relaxation of whole layers from a shifted start, with no symmetry, in the DFT code, 4 runs (9 to 11 atoms): 279 to 854 s each on 8 vCPUs (AMD EPYC).", "PBEsol relaxation of a bulk metal in the DFT code, 2 runs (2 atoms): 9 to 10 s each on 8 vCPUs (AMD EPYC).", "PBEsol relaxation of a clean slab (8 atoms): 15 s on 16 vCPUs (AMD EPYC).", "PBEsol relaxation of whole layers, with the search for lower states, in the DFT code, 4 runs (9 to 11 atoms): 192 to 329 s each on 8 vCPUs (AMD EPYC).", "PBEsol relaxation of whole layers from a shifted start, with no symmetry, in the DFT code, 4 runs (9 to 11 atoms): 90 to 259 s each on 8 vCPUs (AMD EPYC).", "rev-vdW-DF2 relaxation of a bulk metal in the DFT code, 2 runs (2 atoms): 11 to 14 s each on 8 vCPUs (AMD EPYC).", "rev-vdW-DF2 relaxation of a clean slab (8 atoms): 19 s on 16 vCPUs (AMD EPYC).", "rev-vdW-DF2 relaxation of whole layers, with the search for lower states, in the DFT code, 4 runs (9 to 11 atoms): 239 to 316 s each on 8 vCPUs (AMD EPYC).", "rev-vdW-DF2 relaxation of whole layers from a shifted start, with no symmetry, in the DFT code, 4 runs (9 to 11 atoms): 76 to 510 s each on 8 vCPUs (AMD EPYC).", "RPBE relaxation of a bulk metal in the DFT code, 2 runs (2 atoms): 8 to 9 s each on 8 vCPUs (AMD EPYC).", "RPBE relaxation of a clean slab (8 atoms): 21 s on 16 vCPUs (AMD EPYC).", "RPBE relaxation of whole layers, with the search for lower states, in the DFT code, 4 runs (9 to 11 atoms): 205 to 465 s each on 8 vCPUs (AMD EPYC, Intel Xeon).", "RPBE relaxation of whole layers from a shifted start, with no symmetry, in the DFT code, 4 runs (9 to 11 atoms): 214 to 355 s each on 8 vCPUs (AMD EPYC).", "r²SCAN+rVV10 single point of a clean slab, with the search for lower states, in the DFT code (8 atoms): 159 s on 16 vCPUs (AMD EPYC).", "r²SCAN+rVV10 states of a free atom in the DFT code (1 atoms): 34 s on 8 vCPUs (AMD EPYC).", "PBEsol single point of a clean slab, with the search for lower states, in the DFT code (8 atoms): 40 s on 16 vCPUs (AMD EPYC).", "PBEsol states of a free atom in the DFT code (1 atoms): 11 s on 8 vCPUs (AMD EPYC).", "rev-vdW-DF2 single point of a clean slab, with the search for lower states, in the DFT code (8 atoms): 49 s on 16 vCPUs (AMD EPYC).", "rev-vdW-DF2 states of a free atom in the DFT code (1 atoms): 17 s on 8 vCPUs (AMD EPYC).", "RPBE single point of a clean slab, with the search for lower states, in the DFT code (8 atoms): 95 s on 16 vCPUs (AMD EPYC).", "RPBE states of a free atom in the DFT code (1 atoms): 10 s on 8 vCPUs (AMD EPYC)."]}